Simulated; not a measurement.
{"series": "Adsorption of ethyl compounds, EtX, on bare NiSi(010), in the setting Pnma, whose b is the shortest axis", "what_changes": "the head group X", "about": "These values are gathered from the members' own records, and the series may have further members that aren't given here. A pair of members is compared in the methods that have both. The methods disagree on it if two put it in opposite orders, each by more than any stated margin, and it's otherwise too close to tell if one is within that margin. Signs are counted likewise. A percentage is null where the mean size is within the margin. Agreement between methods doesn't show that they're right.", "quantities": [{"quantity": "adsorption energy, in eV", "methods_and_checks": ["Plane-wave PAW DFT, with one adsorbate in a periodic slab's cell. A learned potential proposed the poses, r²SCAN+rVV10 relaxed the best, and the other functionals took its lowest structure, which they relaxed again on metals and left as it was elsewhere, so another form may be lower in them. Each value is for the lowest structure found in which the adsorbate stays whole, counted from the clean slab and the free adsorbate, and is negative for binding. A member that reacted in every start, or in effect in its lowest structure, is missing. Reactions weren't searched for and no barrier was calculated, so a member with no remark on a lower product may be only metastable too. Members can also differ in their cell, as each one's coverage shows, and unlike surfaces in their slab's thickness and in how fully they're ended."], "members": [{"member": "EtNH2", "note": "0.9 per nm²; N bonded to the surface's Si at 1.93 Å; counted from a metastable form of the clean slab; its class is unchecked against measurements", "r²SCAN+rVV10": -1.74, "rev-vdW-DF2": -1.5, "vdW-DF2": -1.04}, {"member": "EtOH", "note": "0.9 per nm²; O bonded to the surface's Si at 1.85 Å; counted from a metastable form of the clean slab; its class is unchecked against measurements", "r²SCAN+rVV10": -1.2, "rev-vdW-DF2": -0.98, "vdW-DF2": -0.62}, {"member": "EtSH", "note": "0.9 per nm²; S bonded to the surface's Ni at 2.25 Å; counted from a metastable form of the clean slab; the search also met a lower product of a reaction, at -2.36 eV in r²SCAN+rVV10; its class is unchecked against measurements", "r²SCAN+rVV10": -1.2, "rev-vdW-DF2": -1.0, "vdW-DF2": -0.6}, {"member": "EtCOOH", "note": "0.9 per nm²; O bonded to the surface's Si at 1.70 Å, with 2 Ni–Si bonds of the slab opened; counted from a metastable form of the clean slab; the search also met a lower product of a reaction, at -2.87 eV in r²SCAN+rVV10; its class is unchecked against measurements", "r²SCAN+rVV10": -2.0, "rev-vdW-DF2": -1.74, "vdW-DF2": -1.13}], "agreement": {"margin": 0.05, "all methods": {"on_each_member's_sign": {"agree": 4, "disagree": 0}, "on_each_pair's_order": {"agree": 5, "disagree": 0, "too_close_to_tell": 1}}, "rev-vdW-DF2 against r²SCAN+rVV10": {"on_each_member's_sign": {"agree": 4, "disagree": 0}, "on_each_pair's_order": {"agree": 5, "disagree": 0, "too_close_to_tell": 1}, "mean_difference": 0.23, "mean_absolute_difference_as_percent_of_the_mean_size": 15.0, "mean_absolute_difference_in_changes_between_members_as_percent_of_their_mean_size": 6.8}, "vdW-DF2 against r²SCAN+rVV10": {"on_each_member's_sign": {"agree": 4, "disagree": 0}, "on_each_pair's_order": {"agree": 5, "disagree": 0, "too_close_to_tell": 1}, "mean_difference": 0.688, "mean_absolute_difference_as_percent_of_the_mean_size": 44.8, "mean_absolute_difference_in_changes_between_members_as_percent_of_their_mean_size": 33.0}}}]}